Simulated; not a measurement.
{"subject": "a clean grain boundary", "material": "MoP (WC type)", "boundary": "(41-52) twin boundary", "method": "Plane-wave PAW DFT in our DFT code, at 0 K, without vibrations or spin–orbit coupling. The cell is a periodic bicrystal of 84 atoms, with two equivalent boundaries about 12 Å apart. r²SCAN relaxed its atoms (to 0.01 eV/Å, from a shaken start in place of the program's test for saddles) and its third vector, with the other two held at r²SCAN's bulk lattice. The boundary's energy is the bicrystal's excess over the perfect crystal, on the same k-points in the plane. The work of separation is the energy to part one boundary into two faces in the same repeat, so it has no plastic work and no larger reconstruction. The faces are as the cut leaves them, and may keep part of the boundary. r²SCAN relaxed the faces on a coarser mesh, and their energy is on the bicrystal's. The values in PBEsol and RPBE are single points on r²SCAN's structures, scaled evenly to each method's own bulk volume. The bicrystal's mesh has 64 k-points, a Gaussian smearing of 0.15 eV is extrapolated to none, and the smooth cutoff's middle is 450 eV in r²SCAN, 450 eV in PBEsol and 450 eV in RPBE. The search for lower electronic states was on for these energies.", "search": "Potentials only proposed the structures. 1,508 trials, many with annealing, varied the grains' slide and the boundary's number of atoms, in repeats of up to 2 coincidence cells, at the crystal's own composition. Most ran on the learned potential NEP89, and the learned potential PET-MAD ranked the best. The first two searches, which were independent, ended on the same energy. r²SCAN relaxed 4 candidates, and this is the lowest that ended soundly, or the simplest within 0.003 J/m² plus 0.7% of it. The cut is the weakest that the potential found among 75 flat and wavy ones, with the two weakest compared in r²SCAN.", "lab_check": "Our energies of conducting compounds' boundaries have no lab check, as we found no usable measurement.", "our_tests": "These are of samples from all our crystals. Of 62 boundaries searched again, about three times as long and from other seeds, 4 fell by 3 to 5% in energy and no other by over 1%. In 30, grains 1.7 times as thick changed the energy by 1.3% on average (at most 6.5%), and the excess volume by 0.03 Å (10% of its mean). Relaxing 13 again, with no symmetry and the program's own tolerances and test for saddles, left 12 within 0.5%, while one grain of the other transformed. On six, VASP's r²SCAN was within 3% of our DFT code's in the work of separation, and in the energy within 4%, or 0.003 J/m² for a twin of 0.02.", "doubts": ["Its work of separation is an upper bound, as a larger repeat or a further search may find a weaker cut."], "geometry": {"relation": "The upper grain is the lower one turned by 180° about the boundary's normal.", "disorientation_deg": 47, "lower_grain's_directions": {"x": "[2-1-1-6]"}, "r²SCAN_lattice_constants_A": [3.235, 3.235, 3.181], "in_series": ["twins by 180° about the boundary's normal"]}, "boundary_energy_J_m2": {"r²SCAN": 1.898, "PBEsol": 1.919, "RPBE": 1.708}, "work_of_separation_J_m2": {"r²SCAN": 2.89, "PBEsol": 3.28, "RPBE": 2.37}, "agreement": "The methods agree on the sign of the boundary's energy, and span 11% of r²SCAN's value. The methods agree on the sign of the work of separation, and span 31% of r²SCAN's value.", "r²SCAN_plain_faces": {"about": "r²SCAN relaxed the perfect crystal's slab, 14 Å thick or more and in its smallest repeat, at the flat cut on this plane that the potential found weakest. Where the grains' planes differ, it's the mean of their two slabs. The work to those faces is the work of that cleaving less the boundary's energy.", "work_of_cleaving_the_perfect_crystal_J_m2": 4.77, "work_of_separation_to_those_faces_J_m2": 2.88}, "r²SCAN_form": {"about": "A bond joins unlike atoms within 3.07 Å, so any between like atoms go uncounted. An atom is disturbed if its nearest shells, of twelve or more atoms, lie, as a root mean square, over a tenth of the shortest bond from their places in either grain. A hole's radius is the distance from its middle to the nearest nucleus. Counts are for one boundary.", "excess_volume_A3_per_A2": 0.34, "repeat_in_coincidence_cells": 1, "repeat's_area_A2": 50.5, "the_boundary's_plane_is": "no mirror or glide plane", "disturbed_atoms_per_nm2": 35.6, "net_bonds_missing_per_nm2": 9.9, "bonds_cut_in_separation_per_nm2": 13.9, "shortest_distances_A": {"bicrystal": {"Mo–Mo": 2.64, "Mo–P": 2.35, "P–P": 2.19}, "bulk": {"Mo–Mo": 3.18, "Mo–P": 2.45, "P–P": 3.18}}, "roomiest_hole's_radius_A": {"bicrystal": 2.31, "bulk": 2.03}}, "r²SCAN_sites": {"about": "The 12 most disturbed of the boundary's unlike sites, and then the bulk's.", "columns": ["element", "height_over_the_boundary_A", "in_each_repeat", "bonds", "shortest_bond_A", "mean_bond_A", "voronoi_volume_A3", "bader_charge_e"], "rows": [["P", 0.0, 1, 5, 2.35, 2.47, 16.0, -0.68], ["Mo", 0.42, 1, 6, 2.42, 2.58, 15.8, 0.78], ["P", -0.08, 1, 6, 2.51, 2.61, 17.2, -0.85], ["Mo", -0.62, 1, 5, 2.36, 2.57, 15.4, 0.62], ["P", 0.92, 1, 4, 2.41, 2.5, 16.3, -0.55], ["Mo", 1.23, 1, 5, 2.38, 2.42, 14.9, 0.76], ["P", -1.14, 1, 4, 2.46, 2.49, 15.1, -0.49], ["Mo", -0.96, 1, 5, 2.41, 2.47, 15.8, 0.77], ["P", 1.55, 1, 6, 2.39, 2.5, 15.9, -0.79], ["Mo", 1.66, 1, 5, 2.39, 2.46, 14.7, 0.69], ["P", -1.51, 1, 6, 2.41, 2.49, 15.1, -0.83], ["P", -1.92, 1, 6, 2.41, 2.55, 16.2, -0.81], ["Mo", "bulk", null, 6, 2.45, 2.45, 14.4, 0.81], ["P", "bulk", null, 6, 2.45, 2.45, 14.4, -0.81]]}, "r²SCAN_other_forms": [{"repeat_in_coincidence_cells": 1, "boundary_energy_J_m2": 1.914, "excess_volume_A3_per_A2": 0.23}, {"repeat_in_coincidence_cells": 2, "boundary_energy_J_m2": 2.043, "excess_volume_A3_per_A2": 0.33}], "r²SCAN_structure": {"about": "The relaxed bicrystal, in Cartesian Å. One boundary lies at z = 12.32, and the other at about 0.", "cell": [[7.138, 0.0, 0.0], [1.369, 7.079, 0.0], [0.0, 0.0, 24.639]], "atoms": ["Mo 3.87 1.94 0.42", "P 5.37 3.87 0.92", "Mo 3.28 5.03 1.23", "P 4.65 6.96 1.55", "Mo 1.08 1.07 1.66", "P 2.51 2.91 2.18", "Mo 7.54 4.13 2.19", "Mo 5.35 0.19 2.76", "P 1.70 6.10 2.78", "Mo 4.64 3.24 3.31", "P 6.76 2.09 3.32", "P 6.06 5.19 3.84", "Mo 3.88 6.37 3.86", "P 3.95 1.19 4.45", "Mo 1.79 2.36 4.45", "P 3.21 4.29 5.01", "Mo 1.06 5.46 5.02", "P 1.11 0.30 5.58", "Mo 6.10 1.49 5.61", "Mo 5.36 4.60 6.15", "P 7.50 3.40 6.18", "Mo 3.27 0.62 6.73", "P 6.78 6.50 6.73", "Mo 2.53 3.74 7.32", "P 4.68 2.56 7.32", "Mo 1.80 6.78 7.85", "P 3.96 5.63 7.88", "P 1.83 1.66 8.39", "Mo 6.82 2.86 8.47", "Mo 6.10 5.91 9.02", "P 1.08 4.75 9.07", "P 6.15 0.77 9.49", "Mo 3.98 1.92 9.56", "Mo 3.24 5.06 10.12", "P 5.34 3.88 10.40", "Mo 1.17 0.91 10.61", "P 4.72 6.91 10.81", "P 2.43 2.95 11.18", "Mo 7.50 4.37 11.36", "Mo 5.56 0.17 11.70", "P 2.11 6.07 12.24", "P 7.27 2.16 12.32", "Mo 4.64 5.14 12.74", "P 3.14 3.21 13.23", "Mo 5.23 2.05 13.55", "P 3.86 0.12 13.87", "Mo 7.43 6.01 13.98", "P 5.99 4.17 14.50", "Mo 0.97 2.95 14.51", "Mo 3.16 6.89 15.08", "P 6.81 0.97 15.10", "Mo 3.87 3.83 15.63", "P 1.75 4.99 15.64", "P 2.45 1.89 16.16", "Mo 4.62 0.71 16.18", "P 4.55 5.89 16.77", "Mo 6.72 4.72 16.77", "P 5.30 2.79 17.33", "Mo 7.45 1.62 17.34", "P 7.39 6.78 17.90", "Mo 2.41 5.59 17.93", "Mo 3.15 2.48 18.47", "P 1.00 3.67 18.50", "Mo 5.24 6.46 19.05", "P 1.72 0.58 19.05", "Mo 5.98 3.34 19.64", "P 3.83 4.52 19.64", "Mo 6.70 0.30 20.17", "P 4.54 1.45 20.20", "P 6.68 5.42 20.71", "Mo 1.69 4.22 20.79", "Mo 2.41 1.17 21.34", "P 7.43 2.33 21.39", "P 2.36 6.31 21.81", "Mo 4.53 5.16 21.88", "Mo 5.27 2.01 22.44", "P 3.17 3.20 22.72", "Mo 7.34 6.17 22.93", "P 3.79 0.17 23.13", "P 6.08 4.13 23.50", "Mo 1.01 2.71 23.68", "Mo 2.95 6.91 24.02", "P 6.40 1.01 24.56", "P 1.24 4.92 24.64"]}, "notes_on_the_results": {"doubts": ["In r²SCAN and RPBE the cleaved cell is spin-polarised."]}, "run_times": ["search for the boundary's low forms, on the learned potential NEP89 (in LAMMPS) and the learned potential PET-MAD, 2 runs: 625 to 937 s each on 16 vCPUs (Intel Xeon).", "r²SCAN relaxation of the bulk, in our DFT code (2 atoms): 25 s on 16 vCPUs (AMD EPYC).", "r²SCAN relaxation of one form of the boundary, with single points of it and of the perfect crystal, in our DFT code, 3 runs (84 atoms): 274 to 851 s each on 16 vCPUs (AMD EPYC, Intel Xeon).", "r²SCAN relaxation of one form of the boundary, with single points of it and of the perfect crystal, in our DFT code (172 atoms): 1,149 s on 32 vCPUs (Intel Xeon).", "r²SCAN single points of the bicrystal and the perfect crystal, in our DFT code, 3 runs (84 to 172 atoms): 33 to 72 s each on one H100.", "search for the weakest cut, on the learned potential PET-MAD (84 atoms): 113 s on 16 vCPUs (AMD EPYC).", "r²SCAN relaxation and single point of the cleaved cell, in our DFT code, 3 runs (50 to 84 atoms): 66 to 151 s each on one H100.", "PBEsol relaxation of the bulk, in our DFT code (2 atoms): 21 s on 16 vCPUs (AMD EPYC).", "PBEsol single points of the bicrystal and the perfect crystal, in our DFT code (84 atoms): 32 s on one H100.", "PBEsol single point of the cleaved cell, in our DFT code (84 atoms): 24 s on one H100.", "RPBE relaxation of the bulk, in our DFT code (2 atoms): 25 s on 16 vCPUs (AMD EPYC).", "RPBE single points of the bicrystal and the perfect crystal, in our DFT code (84 atoms): 23 s on one H100.", "RPBE single point of the cleaved cell, in our DFT code (84 atoms): 46 s on one H100.", "search for the perfect crystal's weakest flat cut, on the learned potential PET-MAD (50 atoms): 29 s on 8 vCPUs (Intel Xeon)."]}